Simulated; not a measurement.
{"formula": "Rb2Mg5Tl3", "space_group": "I4/mmm", "property": "orbital make-up of the electronic states", "method": {"name": "r²SCAN, with Löwdin's projections of the states", "program": "our DFT code", "known_error": "In our tests on 61 crystals, our DFT code and VASP agreed within 0.05 eV on a centre and 1 point on a share nine times in ten, but another choice of orbitals often changes a share by 10 to 60% of itself, and typically moves a centre by 0.1 eV, or by 0.3 for an early metal's d and 0.7 for a metal's p."}, "notes": ["Our DFT code projects the states on free atoms' orbitals, made orthogonal by Löwdin's method, and our own script averages over energy, so counts and shares are approximate.", "A shell's centre is the mean energy of the middle 80% of its filled states, over all its element's atoms, and its marks are the means around their 10% and 90% points. Its count includes its share of the bonds, so a formally empty shell has one too.", "Energies are from the Fermi level, and states are counted down to −17 eV. A shell may have gaps between its marks, so its centre is a mean and needn't be a level. Weight in a distant band can pull a mark far out, and the centre too.", "Densities of states are of both spins, and are converged to about 5%, except beside narrow peaks and in dips. Those at the Fermi level are averaged over about 0.1 eV, so beside a steep edge they take in its tail.", "The empty d shell of Rb isn't projected on, though those of Ca, Sr and Ba are. So the other atoms' figures take in part of that weight, and can read up to about a fifth higher than they would beside one of those three.", "The rest of the states lies in shells that aren't named, such as most elements' outer s, or in no orbital, as between the atoms. Most metals' empty p shells aren't projected on, so their neighbours' counts and shares take in part of that weight.", "These states are calculated without spin–orbit coupling, which would split Rb 4p and Tl 6p."], "values": {"filled_shells": {"Rb 4p": {"electrons_per_atom": 6.0, "centre_eV": -12.72, "lower_mark_eV": -12.8, "upper_mark_eV": -12.6}, "Tl 6s": {"electrons_per_atom": 1.8, "centre_eV": -6.69, "lower_mark_eV": -7.9, "upper_mark_eV": -2.9}, "Tl 6p": {"electrons_per_atom": 3.3, "centre_eV": -1.7, "lower_mark_eV": -4.0, "upper_mark_eV": -0.3}}, "states_at_the_fermi_level_per_eV_per_atom": 0.51, "mean_states_per_eV_per_atom_in_ranges_from_the_fermi_level": {"−1.5 to 0 eV": 0.45, "−0.3 to 0 eV": 0.54, "0 to 0.3 eV": 0.44, "0 to 1.5 eV": 0.34}, "shares_at_the_fermi_level_percent": {"Tl 6p": 77, "Tl 6s": 2, "the rest": 22}, "states_at_the_fermi_level_per_eV_per_atom_of_its_element": {"Tl 6s": 0.026, "Tl 6p": 1.31}}, "structure": {"cell": {"a": 4.969, "c": 25.052}, "sites": [["Rb", "4e", 0, 0, 0.302], ["Mg", "2a", 0, 0, 0], ["Mg", "8g", 0, 0.5, 0.074], ["Tl", "2b", 0, 0, 0.5], ["Tl", "4e", 0, 0, 0.1381]], "relaxed_in": "r²SCAN", "starting_structure": "a guess, made by putting other elements into another crystal's structure, and relaxing or resizing it with learned potentials"}, "ground_state": {"method": "r²SCAN", "program": "our DFT code", "energy_above_hull_meV_per_atom": 0, "magnetic_order": "none"}, "notes_on_the_results": {"notes": ["Within 1.5 eV of the Fermi level the density of states, per eV and atom and averaged over about 0.1 eV, is highest (0.62) at −1.10 eV. It stays above half of that from −1.43 to +0.53 eV. Within 1.5 eV of the Fermi level it is lowest (0.19) at the upper end of that range."]}, "run_times": {"this_property": ["Our DFT code, r²SCAN single point with density of states (10 atoms, 7×7×7 k-mesh, 14×14×14 k-mesh for the density of states): 31 s on 16 vCPUs (Intel Xeon)."]}}